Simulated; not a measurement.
{"formula": "Ru3RhAl4", "space_group": "I4/mmm", "property": "Bader charges", "method": {"name": "r²SCAN, with Bader's analysis of the density", "program": "our DFT code", "known_error": "In our tests on over 100 crystals, our DFT code's and VASP's mean charges of an element differed by 0.01 e in the median, and by about 0.3 e at most, in perchlorates, where our DFT code's match a calculation with all the electrons."}, "notes": ["A Bader charge is not an oxidation state: in a salt it's usually smaller, and in an alloy it also counts how the atoms share the space.", "Our own script averages the atoms' charges, and gives any maximum of the density on a bond between two like atoms of a non-metal or metalloid to those atoms.", "Electrons between the atoms, as in an electride, count as an atom's unless the density has a maximum there."], "values": {"mean_charges_e": {"Ru": -2.09, "Rh": -2.02, "Al": 2.07}, "mean_basin_volumes_Å3": {"Ru": 21.7, "Rh": 21.1, "Al": 4.9}}, "structure": {"cell": {"a": 4.21, "c": 11.943}, "sites": [["Ru", "2a", 0, 0, 0], ["Ru", "4e", 0, 0, 0.2493], ["Rh", "2b", 0, 0, 0.5], ["Al", "8g", 0, 0.5, 0.1254]], "relaxed_in": "r²SCAN", "starting_structure": "a guess, made by putting other elements into another crystal's structure, and relaxing or resizing it with learned potentials"}, "ground_state": {"method": "r²SCAN", "program": "our DFT code", "energy_above_hull_meV_per_atom": 3, "magnetic_order": "none"}, "run_times": {"this_property": ["Our DFT code, r²SCAN single point with Bader charges (8 atoms, 864 k-points): 16 s on 4 vCPUs (AMD EPYC)."]}}